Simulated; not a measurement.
{"formula": "Ag3Sb3O6(PO4)2", "space_group": "P2_1/c", "property": "band gap", "method": {"name": "HSE06, without phonons or spin–orbit coupling, but for the values that name the coupling", "program": "dft", "known_error": "In our tests on 80 compounds of Cu or Ag, HSE06 missed the measured gap by 0.35 eV on average, and was usually too narrow."}, "notes": ["The change that spin–orbit coupling makes to the gap is from HSE06 made self-consistent with it.", "Coordinates of k are in the reciprocal axes of the conventional cell."], "values": {"band_gap_eV": 2.37, "gap_type": "direct", "valence_top_at": "Γ", "conduction_bottom_at": "Γ", "least_direct_gap_eV": 2.37, "band_gap_with_spin_orbit_eV": 2.33, "least_direct_gap_with_spin_orbit_eV": 2.33}, "structure": {"cell": {"a": 6.328, "b": 7.31, "c": 12.485, "beta": 108.57}, "sites": [["Ag", "2a", 0, 0, 0], ["Ag", "4e", 0.4526, 0.2016, 0.0584], ["Sb", "2c", 0, 0, 0.5], ["Sb", "4e", 0.0248, 0.2361, 0.2531], ["P", "4e", 0.418, 0.7249, 0.1668], ["O", "4e", 0.0371, 0.705, 0.9063], ["O", "4e", 0.072, 0.0104, 0.8021], ["O", "4e", 0.1182, 0.1759, 0.416], ["O", "4e", 0.2995, 0.7305, 0.7558], ["O", "4e", 0.3163, 0.5436, 0.1048], ["O", "4e", 0.3403, 0.1821, 0.26], ["O", "4e", 0.3986, 0.6201, 0.5854]], "relaxed_in": "r²SCAN", "starting_structure": "a guess, made by putting other elements into another crystal's structure, and relaxing or resizing it with learned potentials"}, "ground_state": {"method": "r²SCAN", "program": "dft", "energy_above_hull_meV_per_atom": 0, "band_gap_eV": 1.19, "band_gap_with_spin_orbit_eV": 1.15, "magnetic_order": "none"}, "notes_on_the_results": {"notes": ["The valence bands are as high at a point near k = (0.5, 0.35, −0.03), to within 0.01 eV."]}, "run_times": {"this_property": ["HSE06 single point with band energies (44 atoms, 30 k-points, bands at 7 k-points): 39 s on 32 vCPUs (AMD EPYC).", "HSE06 single point with band energies (44 atoms, 12 k-points, bands at 1 k-point): 36 s on 16 vCPUs (AMD EPYC).", "HSE06+SOC single point with band energies (44 atoms, 12 k-points, bands at 1 k-point): 3.0 min on 32 vCPUs (AMD EPYC).", "Together these used 2.1 vCPU-hours."]}}